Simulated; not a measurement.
{"series": "Reactions of Ru(CH3)Cp(CO)2 in the gas: abstraction at C–H", "what_changes": "the other molecule", "about": "These values are gathered from the members' own records, and the series may have further members that aren't given here. A pair of members is compared in the methods that have both. The methods disagree on it if two put it in opposite orders, each by more than any stated margin, and it's otherwise too close to tell if one is within that margin. Signs are counted likewise. A percentage is null where the mean size is within the margin. Agreement between methods doesn't show that they're right.", "quantities": [{"quantity": "the reaction's enthalpy at 298 K, in kJ/mol", "methods_and_checks": ["Single points in def2-TZVPD in PySCF, on ωB97X-D3(BJ) structures (or in a few cases ωB97X-V's) that the learned potential OrbMol-v2 proposed, with harmonic thermal terms. Each is one reaction of free molecules in the gas, which was listed by rule, and the pair may react faster in another way. Against measurements on small molecules, ωB97M-V missed three of our five marks. Its reaction enthalpies are off by 7 kJ/mol on average (8%) in 27 cases with no transition metal, which passed, and by 20 (24%) in 14 with one, which missed. Its 16 rates of abstraction are off threefold on average, which passed. Its 12 other rates are off twentyfold, and their changes between like cases by 106%, which missed. The worst are its only two of transition metals: Ti(NMe2)4 with NH3 is ten million times too slow, for no known reason, and Fe(CO)4 with H2, which changes spin, 20,000 times too fast. Its 20 activation energies are off by 7 kJ/mol (42%), which missed. In that order CCSD(T), which lacks that Ti case, is off by 6%, 16%, elevenfold, eightfold and 21%. Four more cases have no calculated rate. Nearly all the rates are of silanes and germanes, and none is of Mo, W, Ru, Rh or Ir, nor of an exchange between centres, a silylation, an addition to an oxo or a transfer of O."], "members": [{"member": "Ru(CH3)Cp(CO)2 + CH3 → Ru(CH2)Cp(CO)2 + CH4 (Cp is cyclopentadienyl, C5H5)", "ωB97M-V": -22.9, "PW6B95-D3(BJ)": -26.0, "PBE0-D3(BJ)": -23.7, "r²SCAN-D4": -22.9}, {"member": "Ru(CH3)Cp(CO)2 + Cl → Ru(CH2)Cp(CO)2 + HCl (Cp is cyclopentadienyl, C5H5)", "ωB97M-V": -15.3, "PW6B95-D3(BJ)": -15.5, "PBE0-D3(BJ)": -20.3, "r²SCAN-D4": -31.1}, {"member": "Ru(CH3)Cp(CO)2 + H → Ru(CH2)Cp(CO)2 + H2 (Cp is cyclopentadienyl, C5H5)", "ωB97M-V": -15.3, "PW6B95-D3(BJ)": -17.8, "PBE0-D3(BJ)": -12.6, "r²SCAN-D4": -31.8}, {"member": "Ru(CH3)Cp(CO)2 + NH2 → Ru(CH2)Cp(CO)2 + NH3 (Cp is cyclopentadienyl, C5H5)", "ωB97M-V": -31.2, "PW6B95-D3(BJ)": -31.0, "PBE0-D3(BJ)": -32.3, "r²SCAN-D4": -33.1}, {"member": "Ru(CH3)Cp(CO)2 + O → Ru(CH2)Cp(CO)2 + OH (Cp is cyclopentadienyl, C5H5) (O as a triplet)", "note": "Its own record has doubts.", "ωB97M-V": -13.9, "PW6B95-D3(BJ)": -12.8, "PBE0-D3(BJ)": -20.2, "r²SCAN-D4": -37.9}, {"member": "Ru(CH3)Cp(CO)2 + OH → Ru(CH2)Cp(CO)2 + H2O (Cp is cyclopentadienyl, C5H5)", "ωB97M-V": -73.7, "PW6B95-D3(BJ)": -73.2, "PBE0-D3(BJ)": -75.5, "r²SCAN-D4": -81.4}], "agreement": {"margin": 4.0, "all methods": {"on_each_member's_sign": {"agree": 6, "disagree": 0}, "on_each_pair's_order": {"agree": 6, "disagree": 5, "too_close_to_tell": 4}}, "PW6B95-D3(BJ) against ωB97M-V": {"on_each_member's_sign": {"agree": 6, "disagree": 0}, "on_each_pair's_order": {"agree": 12, "disagree": 0, "too_close_to_tell": 3}, "mean_difference": -0.667, "mean_absolute_difference_as_percent_of_the_mean_size": 4.4, "mean_absolute_difference_in_changes_between_members_as_percent_of_their_mean_size": 8.6}, "PBE0-D3(BJ) against ωB97M-V": {"on_each_member's_sign": {"agree": 6, "disagree": 0}, "on_each_pair's_order": {"agree": 10, "disagree": 0, "too_close_to_tell": 5}, "mean_difference": -2.05, "mean_absolute_difference_as_percent_of_the_mean_size": 10.3, "mean_absolute_difference_in_changes_between_members_as_percent_of_their_mean_size": 16.5}, "r²SCAN-D4 against ωB97M-V": {"on_each_member's_sign": {"agree": 6, "disagree": 0}, "on_each_pair's_order": {"agree": 6, "disagree": 4, "too_close_to_tell": 5}, "mean_difference": -11.0, "mean_absolute_difference_as_percent_of_the_mean_size": 38.2, "mean_absolute_difference_in_changes_between_members_as_percent_of_their_mean_size": 48.5}}}, {"quantity": "the enthalpy of the fastest path's highest saddle over the free reactants at 298 K, in kJ/mol", "methods_and_checks": ["Single points in def2-TZVPD in PySCF, on ωB97X-D3(BJ) structures (or in a few cases ωB97X-V's) that the learned potential OrbMol-v2 proposed, with harmonic thermal terms. Each is one reaction of free molecules in the gas, which was listed by rule, and the pair may react faster in another way. Against measurements on small molecules, ωB97M-V missed three of our five marks. Its reaction enthalpies are off by 7 kJ/mol on average (8%) in 27 cases with no transition metal, which passed, and by 20 (24%) in 14 with one, which missed. Its 16 rates of abstraction are off threefold on average, which passed. Its 12 other rates are off twentyfold, and their changes between like cases by 106%, which missed. The worst are its only two of transition metals: Ti(NMe2)4 with NH3 is ten million times too slow, for no known reason, and Fe(CO)4 with H2, which changes spin, 20,000 times too fast. Its 20 activation energies are off by 7 kJ/mol (42%), which missed. In that order CCSD(T), which lacks that Ti case, is off by 6%, 16%, elevenfold, eightfold and 21%. Four more cases have no calculated rate. Nearly all the rates are of silanes and germanes, and none is of Mo, W, Ru, Rh or Ir, nor of an exchange between centres, a silylation, an addition to an oxo or a transfer of O."], "members": [{"member": "Ru(CH3)Cp(CO)2 + CH3 → Ru(CH2)Cp(CO)2 + CH4 (Cp is cyclopentadienyl, C5H5)", "ωB97M-V": 44.2, "PW6B95-D3(BJ)": 34.5, "PBE0-D3(BJ)": 29.8, "r²SCAN-D4": 30.1}, {"member": "Ru(CH3)Cp(CO)2 + H → Ru(CH2)Cp(CO)2 + H2 (Cp is cyclopentadienyl, C5H5)", "ωB97M-V": 24.1, "PW6B95-D3(BJ)": 16.8, "PBE0-D3(BJ)": 12.5, "r²SCAN-D4": -3.2}, {"member": "Ru(CH3)Cp(CO)2 + NH2 → Ru(CH2)Cp(CO)2 + NH3 (Cp is cyclopentadienyl, C5H5)", "ωB97M-V": 17.7, "PW6B95-D3(BJ)": 8.9, "PBE0-D3(BJ)": 2.2, "r²SCAN-D4": -4.3}, {"member": "Ru(CH3)Cp(CO)2 + O → Ru(CH2)Cp(CO)2 + OH (Cp is cyclopentadienyl, C5H5) (O as a triplet)", "note": "Its own record has doubts.", "ωB97M-V": -6.5, "PW6B95-D3(BJ)": -17.0, "PBE0-D3(BJ)": -22.8, "r²SCAN-D4": -45.0}], "agreement": {"margin": 4.0, "all methods": {"on_each_member's_sign": {"agree": 2, "disagree": 1, "too_close_to_tell": 1}, "on_each_pair's_order": {"agree": 5, "disagree": 0, "too_close_to_tell": 1}}, "PW6B95-D3(BJ) against ωB97M-V": {"on_each_member's_sign": {"agree": 4, "disagree": 0}, "on_each_pair's_order": {"agree": 6, "disagree": 0}, "mean_difference": -9.08, "mean_absolute_difference_as_percent_of_the_mean_size": 39.2, "mean_absolute_difference_in_changes_between_members_as_percent_of_their_mean_size": 6.6}, "PBE0-D3(BJ) against ωB97M-V": {"on_each_member's_sign": {"agree": 3, "disagree": 0, "too_close_to_tell": 1}, "on_each_pair's_order": {"agree": 6, "disagree": 0}, "mean_difference": -14.5, "mean_absolute_difference_as_percent_of_the_mean_size": 62.5, "mean_absolute_difference_in_changes_between_members_as_percent_of_their_mean_size": 9.6}, "r²SCAN-D4 against ωB97M-V": {"on_each_member's_sign": {"agree": 2, "disagree": 1, "too_close_to_tell": 1}, "on_each_pair's_order": {"agree": 5, "disagree": 0, "too_close_to_tell": 1}, "mean_difference": -25.5, "mean_absolute_difference_as_percent_of_the_mean_size": 110.2, "mean_absolute_difference_in_changes_between_members_as_percent_of_their_mean_size": 49.5}}}]}